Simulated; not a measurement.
{"formula": "La2Ag3Al", "space_group": "Cm", "property": "Bader charges", "method": {"name": "r²SCAN, with Bader's analysis of the density", "program": "our DFT code", "known_error": "In our tests on over 100 crystals, our DFT code's and VASP's mean charges of an element differed by 0.01 e in the median, and by about 0.3 e at most, in perchlorates, where our DFT code's match a calculation with all the electrons."}, "notes": ["Sites are numbered by element in the order of the structure's list, and are given only where an element's atoms differ by 0.05 e or more.", "A Bader charge is not an oxidation state: in a salt it's usually smaller, and in an alloy it also counts how the atoms share the space.", "Our own script averages the atoms' charges, and gives any maximum of the density on a bond between two like atoms of a non-metal or metalloid to those atoms.", "Electrons between the atoms, as in an electride, count as an atom's unless the density has a maximum there."], "values": {"mean_charges_e": {"La": 1.41, "Ag": -1.0, "Al": 0.19}, "charges_of_unlike_sites_e": {"Ag1": -1.22, "Ag2": -0.9, "Ag3": -0.9}, "mean_basin_volumes_Å3": {"La": 24.1, "Ag": 26.1, "Al": 19.0}}, "structure": {"cell": {"a": 10.87, "b": 4.732, "c": 7.522, "beta": 131.26}, "sites": [["La", "2a", 0, 0, 0], ["La", "2a", 0.0795, 0, 0.5852], ["Ag", "2a", 0.3654, 0, 0.5716], ["Ag", "2a", 0.3891, 0, 0.1866], ["Ag", "2a", 0.7019, 0, 0.0135], ["Al", "2a", 0.712, 0, 0.4042]], "relaxed_in": "r²SCAN", "starting_structure": "a guess, made by putting other elements into another crystal's structure, and relaxing or resizing it with learned potentials"}, "ground_state": {"method": "r²SCAN", "program": "our DFT code", "energy_above_hull_meV_per_atom": 16, "magnetic_order": "none"}, "run_times": {"this_property": ["Our DFT code, r²SCAN single point with Bader charges (6 atoms, 648 k-points): 42 s on 4 vCPUs (AMD EPYC)."]}}